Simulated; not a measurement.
{"formula": "SrSc4", "space_group": "I4/mmm", "property": "magnetic ordering temperature, exchange couplings and magnons", "method": {"name": "r²SCAN linear response, with a classical Monte Carlo", "program": "The DFT code and UppASD 6.0.2"}, "notes": ["The spins are turned slightly, with all the electrons free to relax, and the energy is mapped on E = −Σ J e·e over pairs of unit vectors, so a positive J favours parallel spins.", "The model leaves out anisotropy, which can hold a collinear order against a small gain.", "The Curie–Weiss temperature is much rougher than an ordering temperature, and can have the wrong sign where couplings compete.", "A coupling's neighbours are the number of such pairs that an atom of its first site has, on average.", "An element's sites are numbered as they come in the structure.", "The remaining notes are on the crystal's structure and ground state.", "r²SCAN can give a metal moments that are too large, or that the real one lacks, and can choose the wrong order."], "caution": "Some of these results are doubtful; see the notes after them.", "values": {"neel_temperature_K": null, "mean_field_temperature_K": null, "curie_weiss_temperature_K": 340, "model_keeps_the_order": false, "magnon_bandwidth_meV": null, "mean_spins_with_what_they_induce_μB": {"Sc2": 0.97}, "chief_couplings": [{"pair": "Sc2–Sc2", "distance_Å": 3.53, "neighbours": 4, "spins": "parallel", "J_meV": 30.0}, {"pair": "Sc2–Sc2", "distance_Å": 5.0, "neighbours": 4, "spins": "parallel", "J_meV": -3.8}, {"pair": "Sc2–Sc2", "distance_Å": 5.95, "neighbours": 1, "spins": "opposed", "J_meV": -16.4}, {"pair": "Sc2–Sc2", "distance_Å": 7.07, "neighbours": 4, "spins": "parallel", "J_meV": -2.2}, {"pair": "Sc2–Sc2", "distance_Å": 7.77, "neighbours": 4, "spins": "opposed", "J_meV": -5.3}, {"pair": "Sc2–Sc2", "distance_Å": 7.9, "neighbours": 8, "spins": "parallel", "J_meV": 1.6}, {"pair": "Sc2–Sc2", "distance_Å": 8.14, "neighbours": 8, "spins": "parallel", "J_meV": 1.5}]}, "structure": {"cell": {"a": 3.534, "c": 23.735}, "sites": [["Sc", "4e", 0, 0, 0.2081], ["Sc", "4e", 0, 0, 0.3747], ["Sr", "2a", 0, 0, 0]], "relaxed_in": "r²SCAN", "starting_structure": "a guess, made by putting other elements into a known structure and scaling its cell"}, "ground_state": {"method": "r²SCAN", "program": "dft", "energy_above_hull_meV_per_atom": 170, "magnetic_order": "antiferromagnetic"}, "notes_on_the_results": {"notes": ["With all its spins parallel, the crystal lies 63 meV per spin above this order in r²SCAN, which is far more than in the model. So its spins don't follow the model, and none of these values can be relied on.", "In this calculation it is a metal.", "All of one atom's couplings add up to: Sc2 +147 meV. In such a sum each counts as positive where it favours this order. The model fades them out between 12 and 24 Å, and each sum is of the faded ones, though the chief couplings are given whole. In the model, parallel spins lie 30 meV per spin above this order, with the structure held.", "Cooled in UppASD, the model ends in another collinear order, 2.9 meV per spin below this order. That gain is 3.8% of the cooled state's energy. In that state the Sc2–Sc2 pairs at 8.14 Å that are parallel in this order have a mean cosine of −1.00, and the Sc2–Sc2 pairs at 12.13 Å that are opposed in this order have a mean cosine of +1.00.", "In a classical Monte Carlo (UppASD) the cooled state orders at 420 K, against 591 K in mean field. Since that state isn't the collinear order that was calculated, neither of its temperatures is given as a value. Couplings from small turns may not hold so far from the calculated order, so they suggest only that turning some spins would lower it. Moments this small change their size as they turn, which the model leaves out, so the temperatures may be wrong by a factor of two or more.", "The response is on a k-mesh of 400 points, with a smearing of 0.1 eV.", "A metal's distant couplings converge slowly. In our test on 142 metals of up to 16 atoms, by the force theorem, a k-mesh 1.5 times as fine, with the couplings faded out by 36 Å, changed the mean-field temperature by a median 1%. It changed those stiffnesses and magnon speeds that we would give as values by a median 3%, and one in ten by over 14%, and it reversed the order's stability against small turns in 9 of the metals.", "The remaining notes are on the crystal's structure and ground state.", "The crystal's relaxation moved far from the starting structure."]}, "run_times": {"this_property": ["r²SCAN single point (10 atoms, 64 k-points, spin-polarised, light settings): 14 s on 4 vCPUs (AMD EPYC).", "r²SCAN single point with exchange couplings (10 atoms, 400 k-points, spin-polarised): 45 min on 16 vCPUs (Intel Xeon).", "UppASD, classical Heisenberg Monte Carlo temperature scan with the model's ground state (4 spins and 1,584 couplings per cell, supercells of some thousands of spins): 17 min on 2 vCPUs (AMD EPYC).", "Together these used 13 vCPU-hours."]}}